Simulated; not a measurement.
{"material": "Fm-3m LaP(100) on Fm-3m MgO(100)", "family": "junctions of semiconductors and insulators", "design": {"substrate": "MgO", "film": "LaP", "fit": 1}, "method": "One abrupt interface between two stoichiometric slabs in vacuum, at 0 K, with the film strained to the substrate. Indices are on the axes of each space group's standard setting. Each crystal was relaxed beforehand in r²SCAN+rVV10 in VASP. The learned potential PET-MAD ranked its faces and endings, and with D3 chose the arrangement, and but for magnetic metals and some other magnets set the film's thinning and inner displacements and each slab's far face, which DFT holds as they are. r²SCAN+rVV10 in our DFT code (PAW, 480 eV, dipole correction) relaxed up to 6 Å on each side of the interface, and the same atoms of each slab alone, for up to three pairs of endings. The values are those of the pair with the highest work of separation less the cost of its two cuts, which is the potential's less what the bare slabs gain in DFT. Band edges are those of the unstrained bulk crystals in HSE06, plus any spin–orbit shift from r²SCAN in VASP, lined up by the atoms' potentials in each slab's middle, and followed to the interface along any field there.", "check_against_measurements": {"summary": "The valence offsets were compared with published measurements on 103 pairs, whatever face was measured, and the conduction offsets on 40, many of them derived from measured gaps. They were 0.91 and 0.93 eV off (root mean square). Half of the valence offsets were within 0.38 eV, but 19 missed by over 1 eV, and the worst by 3.9 eV. Sorted afterwards, those with a face that is said to be made neutral by a partly filled plane, or with a warning of a field, did no better than predicting no change, and those with a gap of over 6 eV were about 1.2 eV off. The work and the dipole are unchecked. About a fifth of the library was added after this comparison: most of its magnets, ordered alloys and semimetals, every crystal of over 24 atoms, and those with Pr, Nd or a noble gas.", "properties": {"valence offset": {"bar": "missed, with a mean error in a change of 0.92 eV, against a bar of 0.35 and 1.76 for predicting no change", "least_change_taken_as_resolved": "0.95 eV"}, "conduction offset": {"bar": "missed, with a mean error in a change of 0.70 eV, against a bar of 0.35 and 1.42 for predicting no change", "least_change_taken_as_resolved": "0.95 eV"}}}, "known_limit": "Our DFT code often warns that a k-mesh, which is shifted off Γ, lacks the crystal's symmetry. For 107 bulk crystals with that warning, the HSE06 gaps were within 0.1 eV of VASP's. Its effect on the slabs is untested.", "warnings": ["Nothing tests how far the two crystals would react in time, or whether this interface could be grown. Other faces, endings or oxygen contents can give very different values."], "caution": "Some of these results are doubtful; see the notes after them.", "substrate": {"formula": "MgO", "space_group": "Fm-3m", "lattice_lengths_A": [4.185, 4.185, 4.185], "face": "(100)", "cells_in_the_ending": 1, "outer_planes_before_relaxing": "MgO, MgO at 2.1 Å", "on_the_relaxed_bare_face": "each element's outermost atom lies at a depth of 0.0 Å for O and 0.0 Å for Mg", "hse06_gap_eV": 6.69, "r2scan_rvv10_gap_without_spin_orbit_coupling_eV": 5.78, "spin_orbit_coupling_included": false, "bare_ionisation_energy_eV": 6.32, "bare_electron_affinity_eV": -0.37}, "film": {"formula": "LaP", "space_group": "Fm-3m", "lattice_lengths_A": [6.05, 6.05, 6.05], "face": "(100)", "cells_in_the_ending": 1, "outer_planes_before_relaxing": "LaP, LaP at 3.0 Å", "on_the_relaxed_bare_face": "each element's outermost atom lies at a depth of 0.0 Å for P and 0.0 Å for La", "note": "The lattice lengths are the unstrained crystal's, and the bare levels the strained film's.", "hse06_gap_eV": 0.07, "r2scan_rvv10_gap_without_spin_orbit_coupling_eV": 0.05, "spin_orbit_coupling_included": true, "bare_ionisation_energy_eV": 3.77, "bare_electron_affinity_eV": 3.7}, "fit": "1 cell of LaP(100) on 2 of MgO(100), with [01-1] along [001], in 17.5 Å² and 52 atoms; the film is strained by −2.2% and −2.2% in the plane and +0.7% along its normal", "values": {"valence_offset_eV": 3.23, "conduction_offset_eV": -3.38, "work_of_separation_J_per_m2": 0.59, "shortest_distance_across_A": 2.85, "interface_dipole_eV": 0.69, "alignment": "straddling (type I), with the lower conduction edge in LaP and the higher valence edge in LaP"}, "standard_errors": {}, "definitions": {"valence_offset_eV": "The film's valence edge less the substrate's.", "conduction_offset_eV": "The film's conduction edge less the substrate's.", "work_of_separation_J_per_m2": "The energy to part the interface into two relaxed slabs, with the film still strained.", "shortest_distance_across_A": "The shortest distance between an atom of the substrate and one of the film.", "interface_dipole_eV": "How far joining raises the film's levels against the substrate's, from where a common vacuum level puts them."}, "search": ["the learned potential PET-MAD, with D3's dispersion, relaxed 32 placings, and has a work of separation of 0.69 J/m² for this one", "MgO ends, before relaxing and in one cell of its face, in MgO, MgO at 2.1 Å", "LaP ends, before relaxing and in one cell of its face, in LaP, LaP at 3.0 Å"], "other_endings": [], "bonding": "shortest distance across 2.85 Å (La–O, the film's atom first); contacts within 1.17 times their covalent radii and 0.7 Å of both atoms' shortest: La–O 5.7 per nm² at 2.85 Å", "structure": {"cell_A": [[2.959, 2.959, 0.0], [-2.959, 2.959, 0.0], [0.0, 0.0, 56.0]], "symbols": "Mg O Mg O Mg O Mg O Mg O Mg O Mg O Mg O Mg O Mg O Mg O Mg O Mg O Mg O Mg O Mg O Mg O Mg O La P La P La P La P La P La P La P La P", "substrate_atoms": 36, "positions_from_the_learned_potential_A": [[2.96, 2.96, 7.53], [1.48, 1.48, 7.52], [1.48, 1.48, 9.62], [2.96, 2.96, 9.64], [2.96, 2.96, 11.72], [1.48, 1.48, 11.73], [1.48, 1.48, 13.82], [0.0, 2.96, 13.82], [0.0, 0.0, 15.91], [1.48, 1.48, 15.91], [1.48, 1.48, 18.0], [-0.0, 2.96, 18.0], [-2.96, 2.96, 20.1], [1.48, 1.48, 20.08], [-1.48, 4.44, 22.18], [-2.96, 2.96, 22.18], [-2.95, 2.96, 24.33], [-1.47, 4.44, 24.17], [-0.0, 2.96, 7.53], [1.48, 4.44, 7.52], [1.48, 4.44, 9.62], [-0.0, 2.96, 9.64], [-0.0, 2.96, 11.72], [1.48, 4.44, 11.73], [-1.48, 1.48, 13.82], [-2.96, 2.96, 13.82], [-0.0, 2.96, 15.91], [-1.48, 1.48, 15.91], [1.48, 4.44, 18.0], [2.96, 2.96, 18.0], [0.0, 2.96, 20.1], [-1.48, 1.48, 20.09], [1.48, 4.44, 22.2], [0.0, 2.96, 22.18], [0.0, 2.96, 24.33], [-1.48, 1.48, 24.46], [1.46, 1.46, 48.43], [1.46, 4.42, 48.48], [1.45, 4.41, 45.47], [1.45, 1.45, 45.5], [-1.51, 4.41, 42.48], [1.45, 4.41, 42.48], [1.45, 4.41, 39.43], [-1.51, 4.41, 39.43], [-1.51, 4.41, 36.38], [1.45, 4.41, 36.38], [1.45, 4.41, 33.34], [-1.51, 4.41, 33.34], [1.45, 1.45, 30.34], [1.45, 4.41, 30.32], [1.46, 4.41, 27.39], [1.45, 1.45, 27.3]], "relaxed_positions_A": [[2.96, 2.96, 7.53], [1.48, 1.48, 7.52], [1.48, 1.48, 9.62], [2.96, 2.96, 9.64], [2.96, 2.96, 11.72], [1.48, 1.48, 11.73], [1.48, 1.48, 13.82], [0.0, 2.96, 13.82], [0.0, 0.0, 15.91], [1.48, 1.48, 15.91], [1.48, 1.48, 18.0], [0.0, 2.96, 18.0], [-2.96, 2.96, 20.1], [1.48, 1.48, 20.09], [-1.48, 4.44, 22.19], [-2.96, 2.96, 22.2], [-2.96, 2.96, 24.33], [-1.48, 4.44, 24.19], [-0.0, 2.96, 7.53], [1.48, 4.44, 7.52], [1.48, 4.44, 9.62], [-0.0, 2.96, 9.64], [-0.0, 2.96, 11.72], [1.48, 4.44, 11.73], [-1.48, 1.48, 13.82], [-2.96, 2.96, 13.82], [0.0, 2.96, 15.91], [-1.48, 1.48, 15.91], [1.48, 4.44, 18.0], [2.96, 2.96, 18.0], [-0.0, 2.96, 20.1], [-1.48, 1.48, 20.1], [1.48, 4.44, 22.19], [-0.0, 2.96, 22.2], [-0.0, 2.96, 24.33], [-1.48, 1.48, 24.53], [1.46, 1.47, 48.54], [1.46, 4.42, 48.59], [1.46, 4.42, 45.58], [1.46, 1.46, 45.61], [-1.5, 4.41, 42.58], [1.46, 4.41, 42.58], [1.46, 4.41, 39.54], [-1.5, 4.41, 39.54], [-1.5, 4.41, 36.49], [1.46, 4.41, 36.49], [1.46, 4.41, 33.44], [-1.5, 4.41, 33.44], [1.46, 1.46, 30.4], [1.46, 4.42, 30.4], [1.46, 4.42, 27.38], [1.46, 1.46, 27.35]], "largest_force_eV_per_A": 0.027}, "notes_on_the_results": {"warnings": ["r²SCAN all but closes LaP's gap, so its edges are less sure."]}, "run_times": ["structure search with the learned potential PET-MAD and D3 (52 atoms): 79 s on 16 vCPUs (AMD EPYC).", "r²SCAN+rVV10 potentials and edges of a bulk crystal in our DFT code, 2 runs (2 atoms): 5 to 6 s each on 16 vCPUs (AMD EPYC, Intel Xeon).", "HSE06 band edges of a bulk crystal in our DFT code, 2 runs (2 atoms): 4 to 6 s each on 16 vCPUs (AMD EPYC).", "r²SCAN+rVV10 relaxation of a slab in our DFT code, 3 runs (16 to 52 atoms): 27 to 125 s each on 16 vCPUs (AMD EPYC, Intel Xeon).", "r²SCAN+rVV10 single point of a slab in our DFT code, 3 runs (16 to 52 atoms): 19 to 49 s each on 16 vCPUs (Intel Xeon)."]}